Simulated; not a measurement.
{"series": "Adsorption of oxidants on GaAs(100)-(2×2), ending in As–S pairs", "what_changes": "the oxidant", "about": "These values are gathered from the members' own records, and the series may have further members that aren't given here. A pair of members is compared in the methods that have both. The methods disagree on it if two put it in opposite orders, each by more than any stated margin, and it's otherwise too close to tell if one is within that margin. Signs are counted likewise. A percentage is null where the mean size is within the margin. Agreement between methods doesn't show that they're right.", "quantities": [{"quantity": "adsorption energy, in eV", "methods_and_checks": ["Plane-wave PAW DFT, with one adsorbate in a periodic slab's cell. A learned potential proposed the poses, r²SCAN+rVV10 relaxed the best, and the other functionals took its lowest structure, which they relaxed again on metals and left as it was elsewhere, so another form may be lower in them. Each value is for the lowest structure found in which the adsorbate stays whole, counted from the clean slab and the free adsorbate, and is negative for binding. A member that reacted in every start, or in effect in its lowest structure, is missing. Reactions weren't searched for and no barrier was calculated, so a member with no remark on a lower product may be only metastable too. Members can also differ in their cell, as each one's coverage shows, and unlike surfaces in their slab's thickness and in how fully they're ended."], "members": [{"member": "H2O", "note": "0.8 per nm²; hydrogen-bonded; its class is unchecked against measurements", "r²SCAN+rVV10": -0.45, "rev-vdW-DF2": -0.39, "RPBE-D3": -0.36, "HSE06-D3": -0.42, "ωB97M-V": -0.46}, {"member": "O2", "note": "0.8 per nm²; O bonded to the surface's As at 1.78 Å, with 1 As–Ga bond of the slab opened, reaching below the outermost atoms; the search also met a lower product of a reaction, at -3.56 eV in r²SCAN+rVV10; its class is unchecked against measurements", "r²SCAN+rVV10": -1.13, "rev-vdW-DF2": -1.21, "RPBE-D3": -0.81, "HSE06-D3": -0.9, "ωB97M-V": -1.24}, {"member": "O3", "note": "0.8 per nm²; O bonded to the surface's As at 1.82 Å; the search also met a lower product of a reaction, at -7.68 eV in r²SCAN+rVV10; its class is unchecked against measurements", "r²SCAN+rVV10": -1.6, "rev-vdW-DF2": -1.32, "RPBE-D3": -1.02, "HSE06-D3": -1.61, "ωB97M-V": -1.76}], "agreement": {"margin": 0.05, "all methods": {"on_each_member's_sign": {"agree": 3, "disagree": 0}, "on_each_pair's_order": {"agree": 3, "disagree": 0}}, "rev-vdW-DF2 against r²SCAN+rVV10": {"on_each_member's_sign": {"agree": 3, "disagree": 0}, "on_each_pair's_order": {"agree": 3, "disagree": 0}, "mean_difference": 0.0867, "mean_absolute_difference_as_percent_of_the_mean_size": 13.2, "mean_absolute_difference_in_changes_between_members_as_percent_of_their_mean_size": 31.3}, "RPBE-D3 against r²SCAN+rVV10": {"on_each_member's_sign": {"agree": 3, "disagree": 0}, "on_each_pair's_order": {"agree": 3, "disagree": 0}, "mean_difference": 0.33, "mean_absolute_difference_as_percent_of_the_mean_size": 31.1, "mean_absolute_difference_in_changes_between_members_as_percent_of_their_mean_size": 42.6}, "HSE06-D3 against r²SCAN+rVV10": {"on_each_member's_sign": {"agree": 3, "disagree": 0}, "on_each_pair's_order": {"agree": 3, "disagree": 0}, "mean_difference": 0.0833, "mean_absolute_difference_as_percent_of_the_mean_size": 8.5, "mean_absolute_difference_in_changes_between_members_as_percent_of_their_mean_size": 20.9}, "ωB97M-V against r²SCAN+rVV10": {"on_each_member's_sign": {"agree": 3, "disagree": 0}, "on_each_pair's_order": {"agree": 3, "disagree": 0}, "mean_difference": -0.0933, "mean_absolute_difference_as_percent_of_the_mean_size": 8.8, "mean_absolute_difference_in_changes_between_members_as_percent_of_their_mean_size": 13.0}}}]}